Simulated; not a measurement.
{"formula": "CuCoHfS4", "space_group": "Imma", "property": "elastic stiffness", "method": {"name": "r²SCAN, from the stresses under strains of about 1% with the atoms relaxed, at 0 K", "program": "dft", "known_error": "In our tests of r²SCAN on semiconductors and insulators without moments, the bulk modulus was typically 6% from the measured one (167 crystals), and the shear modulus 4%, mostly too high (57). The strained cells have tetrahedra with Blöchl's correction."}, "notes": ["The constants are the independent ones, in Voigt's notation, with x along a and y in the plane of a and b.", "The first three moduli are a polycrystal's, as Hill's means of Reuss's and Voigt's bounds, and they give the sound speeds and the Debye temperature. The hydrostatic bulk modulus is a single crystal's, in the limit of zero pressure. The minimum conductivity is Cahill's estimate of what vibrations alone would carry in the same solid fully disordered, at high temperature, and isn't the crystal's.", "An elastically stable crystal can still have unstable vibrations.", "The values leave out spin–orbit coupling.", "The remaining notes are on the crystal's structure and ground state.", "r²SCAN puts Cu's and Ag's filled d levels too high, so such a compound's gap is typically 0.6 to 1.1 eV too narrow, and can close."], "structure": {"cell": {"a": 7.086, "b": 7.061, "c": 9.896}, "sites": [["Cu", "4e", 0, 0.25, 0.619], ["Co", "4a", 0, 0, 0], ["Hf", "4c", 0.25, 0.25, 0.25], ["S", "8h", 0, -0.0011, 0.2362], ["S", "8i", 0.2192, 0.25, 0.9957]], "relaxed_in": "r²SCAN", "starting_structure": "a guess, made by putting other elements into a known structure and scaling its cell"}, "values": {"bulk_modulus_GPa": 101, "shear_modulus_GPa": 43.0, "young_modulus_GPa": 113, "poisson_ratio": 0.31, "elastically_stable": true, "elastic_constants_GPa": {"C11": 177, "C12": 56.1, "C13": 71.9, "C22": 173, "C23": 79.4, "C33": 142, "C44": 49.2, "C55": 40.0, "C66": 35.4}, "density_g_per_cm3": 5.76, "hydrostatic_bulk_modulus_GPa": 101, "bulk_modulus_bounds_GPa": [101, 101], "shear_modulus_bounds_GPa": [42.0, 43.9], "universal_anisotropy_index": 0.22, "bulk_over_shear_modulus": 2.34, "young_moduli_along_x_y_z_GPa": [138, 127, 92.1], "linear_compressibilities_along_x_y_z_per_TPa": [3.18, 3.02, 3.74], "longitudinal_sound_speed_km_per_s": 5.24, "transverse_sound_speed_km_per_s": 2.73, "mean_sound_speed_km_per_s": 3.06, "debye_temperature_K": 349, "minimum_lattice_thermal_conductivity_W_per_m_K": 0.88}, "ground_state": {"method": "r²SCAN", "program": "dft", "energy_above_hull_meV_per_atom": 54, "magnetic_order": "none"}, "run_times": {"this_property": ["r²SCAN relaxation in a fixed cell for the elastic constants, 6 runs (14 atoms, 10×10×10 k-mesh): from 53 s (4 steps) to 75 s (5 steps) on 16 vCPUs (AMD EPYC), summing to 6.2 min."]}}